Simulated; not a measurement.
{"material": "amorphous Si₂₀Se₆₁.₆Te₁₈.₄", "family": "chalcogenide glasses", "design": {"Ge": 0, "As": 0, "Sb": 0, "Si": 20, "Ga": 0, "chalcogens": {"Se": 77, "Te": 23}}, "nominal_atomic_percent": {"Si": 20, "Se": 61.6, "Te": 18.4}, "method": "One small cell of this glass, which a learned potential quenched from the melt. r²SCAN-D3 in the DFT code relaxed the atoms without spin, in a cell whose volume the potential had set, and HSE06 was run on the result. A gap lies between a cell's highest filled and lowest empty levels at Γ. The gap without tail states leaves about four orbitals per hundred atoms out of each band. The formation energy is from the elements' crystals, with no correction. The quench is many orders of magnitude faster than any real melt's, and the glass has no hydrogen or pores, so a deposited film may be denser or lighter. This composition may crystallise or unmix when it is really melted. In tests r²SCAN-D3 lowered the potential's resting cells by 20 to 75 meV/atom, so the potential's structures are approximate.", "check_against_measurements": "None of these values has been checked against measurements.", "atoms_in_the_cell": {"Se": 50, "Si": 16, "Te": 15}, "shows_crystalline_order": false, "formation_energy_ev_per_atom": -0.205, "r2scan_gap_ev": 1.043, "r2scan_gap_without_tail_states_ev": 1.608, "hse06_gap_ev": 1.556, "hse06_gap_without_tail_states_ev": 2.158, "relaxation": {"converged": true, "steps": 35, "energy_change_ev": -2.174, "largest_force_left_ev_per_angstrom": 0.036}, "structure_from_the_learned_potential": {"cubic_cell_side_angstrom": 13.945, "positions_angstrom": {"Se": [[4.133, 9.712, 10.564], [12.987, 5.203, 9.59], [3.132, 3.554, 11.751], [0.727, 10.941, 11.701], [6.633, 12.638, 0.214], [0.458, 0.11, 9.273], [10.921, 7.855, 7.995], [7.445, 1.89, 10.307], [6.638, 12.228, 9.497], [6.013, 5.723, 2.152], [5.442, 3.966, 8.251], [3.993, 12.343, 3.013], [4.086, 1.286, 0.988], [3.605, 6.873, 12.83], [12.466, 3.81, 1.282], [1.088, 12.988, 0.456], [11.488, 7.986, 1.708], [6.699, 5.253, 11.668], [6.276, 0.994, 6.855], [12.633, 12.855, 6.105], [10.101, 3.475, 12.397], [11.136, 0.597, 0.807], [3.424, 10.15, 0.124], [7.479, 8.499, 6.972], [13.566, 2.021, 12.117], [2.592, 4.197, 1.419], [11.697, 12.715, 11.562], [6.482, 11.669, 5.605], [11.903, 6.917, 3.768], [7.007, 0.848, 3.15], [11.054, 1.653, 9.24], [10.013, 6.848, 11.558], [9.578, 13.932, 5.196], [0.546, 8.677, 5.132], [2.81, 8.452, 5.674], [1.818, 9.736, 10.002], [6.778, 9.618, 12.341], [8.919, 10.068, 13.315], [0.067, 5.556, 13.057], [7.404, 8.231, 9.33], [2.246, 2.202, 6.916], [10.219, 10.101, 4.967], [9.048, 4.817, 8.604], [9.513, 13.579, 11.964], [3.688, 13.295, 11.633], [0.319, 6.612, 10.937], [3.538, 12.43, 7.912], [9.657, 11.435, 8.161], [6.197, 9.538, 2.211], [1.245, 0.947, 3.453]], "Si": [[2.302, 5.054, 13.265], [9.558, 9.442, 7.053], [2.592, 13.815, 1.954], [2.453, 11.875, 12.93], [4.428, 5.388, 11.31], [5.474, 13.654, 1.887], [12.6, 0.632, 10.575], [9.304, 6.96, 9.387], [5.686, 10.551, 0.196], [11.793, 2.393, 13.528], [4.432, 11.9, 9.961], [9.607, 1.727, 11.0], [10.484, 12.046, 6.131], [5.749, 12.8, 7.471], [7.19, 4.098, 9.753], [7.292, 13.75, 5.188]], "Te": [[10.671, 9.308, 11.635], [9.602, 5.891, 4.293], [13.777, 8.961, 1.108], [11.375, 2.186, 2.98], [10.589, 3.663, 5.486], [3.137, 5.9, 5.142], [0.14, 5.563, 7.304], [13.605, 11.864, 8.238], [5.984, 5.855, 4.668], [0.421, 10.48, 3.313], [7.664, 7.559, 1.503], [3.104, 2.351, 4.555], [1.651, 6.203, 2.662], [13.748, 2.989, 6.48], [4.105, 6.041, 8.895]]}}, "structure_relaxed_by_dft": {"cubic_cell_side_angstrom": 13.945, "positions_angstrom": {"Se": [[4.061, 9.391, 10.051], [12.843, 5.269, 9.492], [2.979, 3.799, 11.446], [1.047, 10.176, 12.183], [7.139, 12.613, 1.112], [0.512, 0.209, 9.65], [10.895, 7.824, 7.894], [7.38, 1.747, 10.263], [6.62, 12.037, 9.291], [5.723, 5.65, 1.952], [5.231, 3.805, 8.457], [3.901, 12.666, 3.255], [4.303, 1.12, 0.726], [3.666, 7.028, 12.695], [12.188, 3.629, 1.599], [1.257, 12.879, 0.305], [10.899, 8.836, 2.037], [6.636, 5.165, 11.684], [6.063, 0.978, 6.858], [12.646, 13.187, 6.208], [9.758, 2.86, 12.964], [11.584, 0.152, 1.156], [3.924, 10.246, 0.407], [7.446, 8.818, 7.167], [13.456, 2.107, 12.43], [2.399, 4.195, 1.092], [11.689, 12.755, 11.843], [6.644, 11.817, 5.389], [10.824, 7.18, 3.717], [6.889, 1.303, 3.337], [11.017, 1.664, 9.529], [10.149, 6.628, 11.451], [9.551, 0.3, 5.661], [0.88, 9.187, 5.429], [3.099, 8.414, 5.253], [1.757, 9.862, 9.953], [7.013, 10.158, 12.318], [9.19, 9.744, 13.364], [0.057, 5.862, 12.96], [7.626, 8.394, 9.481], [1.763, 1.748, 6.602], [10.264, 10.39, 5.168], [8.875, 4.795, 8.561], [9.354, 13.206, 11.773], [3.8, 12.908, 11.483], [13.894, 6.887, 10.836], [3.516, 12.284, 7.675], [9.923, 11.516, 8.449], [7.0, 9.31, 2.073], [1.131, 1.28, 2.898]], "Si": [[2.261, 5.258, 13.04], [9.596, 9.607, 7.206], [2.637, 13.925, 1.81], [2.683, 11.61, 12.985], [4.433, 5.55, 11.142], [5.543, 13.812, 2.172], [12.58, 0.693, 10.861], [9.356, 6.901, 9.338], [6.16, 10.665, 0.414], [11.722, 2.066, 13.935], [4.423, 11.62, 9.676], [9.451, 1.475, 11.183], [10.531, 12.299, 6.407], [5.721, 12.725, 7.303], [7.111, 3.98, 9.792], [7.309, 0.043, 5.197]], "Te": [[10.897, 9.058, 11.686], [9.32, 5.149, 3.1], [13.379, 8.854, 1.458], [11.095, 1.882, 3.221], [10.53, 4.119, 5.322], [2.852, 5.868, 4.883], [0.483, 5.538, 7.423], [13.818, 12.171, 8.21], [6.807, 5.562, 4.278], [0.443, 10.556, 3.323], [7.396, 7.156, 0.782], [2.91, 2.313, 4.441], [1.366, 6.061, 2.539], [13.635, 3.307, 6.155], [4.461, 6.229, 8.715]]}}, "run_times": ["a learned potential's quench at 0.5 K/ps in LAMMPS, 4 melts to a run, 4 runs (399 to 401 atoms): 4,323 to 6,240 s each on 4 vCPUs (AMD EPYC).", "a learned potential's quench of 6 small cells in LAMMPS (81 atoms): 322 s on 4 vCPUs (AMD EPYC).", "r²SCAN-D3 relaxation, 6 runs (79 to 81 atoms): 148 to 479 s each on 16 vCPUs (Intel Xeon).", "r²SCAN-D3 single point, 6 runs (79 to 81 atoms): 9 to 21 s each on 16 vCPUs (Intel Xeon).", "HSE06 single point, 6 runs (79 to 81 atoms): 41 to 73 s each on 16 vCPUs (Intel Xeon)."]}